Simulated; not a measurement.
{"series": "Thermal ALD on Ir(111) with B2H6", "what_changes": "the metal's precursor", "about": "These values are gathered from the members' own records, and the series may have further members that aren't given here. A pair of members is compared in the methods that have both. The methods disagree on it if two put it in opposite orders, each by more than any stated margin, and it's otherwise too close to tell if one is within that margin. Signs are counted likewise. A percentage is null where the mean size is within the margin. Agreement between methods doesn't show that they're right.", "quantities": [{"quantity": "the lowest temperature at which the film grows, limited or not, in K", "methods_and_checks": ["Our own mean-field simulations of thermal ALD on one face of the film, every 25 °C from 50 to 650 °C, with rate constants from plane-wave DFT: rev-vdW-DF2's structures and vibrations, and each functional's single points. Doses are 10 Pa of the precursor for 2 s and 100 Pa of each co-reactant for 10 s. optB88-vdW is close kin to rev-vdW-DF2, and RPBE has no dispersion, which can give a molecule a false barrier to landing. The model has only the film's own surface and buries free carbon only where a quantity says so, so it can miss the decomposition that ends a real window. It assumes that by-products never return, so that an uphill cycle can run, that a dose of Si or B limits itself, and that just one layer of a compound film can react in a cycle, and mixes freely. It also assumes that H and a co-reactant's own species don't crowd the precursor's, though in DFT's layers they do. Many windows rest on that, so a note gives rev-vdW-DF2's value with shared crowding where it differs. Each cycle has its own list of steps, whose choice can change a carbon-bearing precursor's growth hundreds of times, and decide whether there is any. A full layer can jam, since a step's products need their whole size in it, which can give a false lack of growth. Growth can be very sensitive to those sizes: making one residue 7% smaller cut one cycle's a hundredfold, and giving fragments that differ only in H their own sizes, in place of one, moved some onsets by over 200 K, in several functionals alike. Growth counts as the film's where it's near its composition, the precursor doesn't go on depositing with its residues, and no one foreign solid stays favoured, with over one atom a nm² of its foreign elements on the face, through all the doses (in unlimited growth, the precursor's) of the last cycle, or of most of the last ones where they swing. One usually is after some dose, so a real film may be impure. Growth doesn't count as self-limited where a longer dose of the precursor, or of a co-reactant with Al or Zn, was found to raise the deposit steeply, to several layers. All four functionals put every checked deposition from a halide, a carbonyl or RuO4 too far uphill, by about half of its enthalpy's mean size, so a lack of growth, or etching, may be false even where they agree. This model missed our pass mark against published processes (70% of each outcome right, and temperatures within 50 K, better than guessing their median and 75% in order). So did an earlier version, whose cases guided its changes. It ran at its own doses, on flat faces, and is fitted to no case, but wasn't built blind to any. Growth counted, self-limited or not, at any temperature that the paper tried, unless one foreign solid stayed favoured. The figures are rev-vdW-DF2's. Its new cases are too few for a pass. Of 6 processes that grew the metal, it grew it in 3, but all of those are just old cases with one more dose. In 6 that grew an oxide or a nitride, it grew no metal, but nothing else either. For 7 precursors, its temperatures of decomposition were a mean 219 K from the published ones (42% of the absolute temperature; +162 K with its sign), or 120 K (23%; +40 K) if their carbon can become graphite, against 85 K for guessing their median. Many of the published ones are only upper bounds, and one is disputed. On the old cases, which are no test of the changes, it grew the metal in 19 of the 24 that did (RPBE in 4, and rev-vdW-DF2 in 2 if every adsorbate crowds every other), and wrongly in 3 of the 11 that didn't. It was off by 78 K (16%; +58 K) in 18 lowest reported temperatures of growth, against 47 K for guessing, and by 267 K (50%; +255 K) in 8 of decomposition, or 126 K (24%; +37 K) with graphite, against 86 K. Temperatures outside 50 to 650 °C count as those ends, and without graphite 9 of the 15 precursors didn't decompose below 650 °C. Most of the processes that grew the metal burn the ligands of Ru, Rh or Ir, and none confirms the model's growth from a chloride, or of a silicide or an aluminide. The model also missed our pass mark on published processes for Co, Cu, Ni, Pt, W and four nitrides, with no silicide or aluminide among them. They were listed beforehand, but the model was then changed after runs on closely related cycles, and a few weren't calculated. In rev-vdW-DF2 it grew the metal in 13 of 15 that did (7 if every adsorbate crowds every other, and 4 in RPBE), though two of those were only a Cu precursor's own decomposition. The count stayed at 13 until more of nitrogen's steps were added, which made it 14, but that came after these results had been seen, so the gain is no test. It grew the metal in just 2 of 12 more that had been set aside as poorer tests. It grew a conducting nitride in 2 of 10 that did, and only from 450 °C. Of 28 that gave an oxide, another nitride or nothing, it wrongly grew the conductor in 11 (4 with that crowding), and nothing in 14. With O₂ or O₃ as the only co-reactant, all 12 processes of Co, Cu, Ni and W really gave oxides, but it gave the metal in 7. It was off by a mean 122 K (23% of the absolute temperature; +89 K with its sign) in 11 lowest reported temperatures of growth, most of all on the nitrides, against 79 K for guessing their median. In 11 temperatures of decomposition, many only bounds and none on Cu or Ni, it was off by 264 K (51%; +264 K), or 135 K (26%; +84 K) with graphite, against 66 K. Those figures count as 650 °C the 2 that didn't grow below that, and the 7 that didn't decompose (1 with graphite)."], "members": [{"member": "Ir(C2H4)2(acac)", "note": "None up to 923 K in rev-vdW-DF2, r²SCAN+rVV10, optB88-vdW and RPBE. The cycles already deposit from 623 K in rev-vdW-DF2 (solid B), 623 K in r²SCAN+rVV10 (solid B) and 573 K in optB88-vdW (solid B), and only the favouring of that solid keeps this from counting. How much of it would form wasn't calculated. The precursor's carbon has no sink in the model's main runs, so any that stays shuts the face, and limits the growth by assumption. A lack of deposition by the precursor alone, or a window's upper end, is therefore no sign that it's stable. In the other limit, if its carbon can also become graphite with no barrier, which may be too easy, the precursor alone first goes on depositing at 150 °C in rev-vdW-DF2. Only bare C atoms and chains become graphite, so any other fragments can jam the face, and delay that by over 100 K. Near or below the simulated amounts of B*, DFT's layers rebuild the face or react, so their saturation is unsure, and a real face may go on reacting."}, {"member": "Ir(Me-amd)(CO)2", "note": "None up to 923 K in rev-vdW-DF2, r²SCAN+rVV10, optB88-vdW and RPBE. The cycles already deposit from 448 K in rev-vdW-DF2 (solid BN), 548 K in r²SCAN+rVV10 (solid B), 448 K in optB88-vdW (solid BN) and 473 K in RPBE (solid BN), and only the favouring of that solid keeps this from counting. How much of it would form wasn't calculated. The precursor's carbon has no sink in the model's main runs, so any that stays shuts the face, and limits the growth by assumption. A lack of deposition by the precursor alone, or a window's upper end, is therefore no sign that it's stable. Only bare C atoms and chains become graphite, so any other fragments can jam the face, and delay that by over 100 K. Growth counts as self-limited at 650 °C in RPBE, though it's unlimited at a lower temperature. Only thresholds tell the two apart, so it may still rise in step with the dose. Near or below the simulated amounts of B*, DFT's layers rebuild the face or react, so their saturation is unsure, and a real face may go on reacting."}, {"member": "Ir(acac)(CO)2", "note": "None up to 923 K in rev-vdW-DF2, r²SCAN+rVV10, optB88-vdW and RPBE. The cycles already deposit from 548 K in rev-vdW-DF2 (solid B), 598 K in r²SCAN+rVV10 (solid B) and 573 K in optB88-vdW (solid B), and only the favouring of that solid keeps this from counting. How much of it would form wasn't calculated. The precursor's carbon has no sink in the model's main runs, so any that stays shuts the face, and limits the growth by assumption. A lack of deposition by the precursor alone, or a window's upper end, is therefore no sign that it's stable. Only bare C atoms and chains become graphite, so any other fragments can jam the face, and delay that by over 100 K. Near or below the simulated amounts of B*, DFT's layers rebuild the face or react, so their saturation is unsure, and a real face may go on reacting."}, {"member": "Ir(acac)3", "note": "None up to 923 K in rev-vdW-DF2, r²SCAN+rVV10, optB88-vdW and RPBE. The precursor's carbon has no sink in the model's main runs, so any that stays shuts the face, and limits the growth by assumption. A lack of deposition by the precursor alone, or a window's upper end, is therefore no sign that it's stable. Only bare C atoms and chains become graphite, so any other fragments can jam the face, and delay that by over 100 K. Near or below the simulated amounts of B*, DFT's layers rebuild the face or react, so their saturation is unsure, and a real face may go on reacting."}, {"member": "Ir(hfac)(CO)2", "note": "None up to 923 K in rev-vdW-DF2, r²SCAN+rVV10, optB88-vdW and RPBE. The precursor's carbon has no sink in the model's main runs, so any that stays shuts the face, and limits the growth by assumption. A lack of deposition by the precursor alone, or a window's upper end, is therefore no sign that it's stable. In the other limit, if its carbon can also become graphite with no barrier, which may be too easy, the precursor alone still stops up to 650 °C in rev-vdW-DF2. Other residues, or fragments that don't reach bare C, can still shut the face, so that is no sign of stability either. Near or below the simulated amounts of B*, DFT's layers rebuild the face or react, so their saturation is unsure, and a real face may go on reacting."}, {"member": "IrCl(CO)3", "note": "With shared crowding, 573 K. The cycles already deposit from 348 K in rev-vdW-DF2 (solid IrB), 373 K in r²SCAN+rVV10 (solid IrB), 348 K in optB88-vdW (solid IrB) and 473 K in RPBE (solid B), and only the favouring of that solid keeps this from counting. How much of it would form wasn't calculated. At 150 °C rev-vdW-DF2 favours solid B after B2H6, by 0.57 eV an atom. The model keeps such atoms on top, for another dose to remove, so a real film may be less pure, or that solid. The precursor's carbon has no sink in the model's main runs, so any that stays shuts the face, and limits the growth by assumption. A lack of deposition by the precursor alone, or a window's upper end, is therefore no sign that it's stable. In the other limit, if its carbon can also become graphite with no barrier, which may be too easy, the precursor alone first goes on depositing at 200 °C in rev-vdW-DF2. Only bare C atoms and chains become graphite, so any other fragments can jam the face, and delay that by over 100 K. IrCl3 (which is assumed to be as volatile as IrI3) leaves as fast as its vapour pressure in the model allows at 525 to 600 °C in rev-vdW-DF2; 575 to 650 °C in r²SCAN+rVV10; 550 to 650 °C in optB88-vdW. That rate is an upper bound, and the pressure can be several powers of ten off, so any etching, onset or end of growth there is unsure. It may be saturated, since one layer of Si or B can reduce about 70. Near or below the simulated amounts of B*, DFT's layers rebuild the face or react, so their saturation is unsure, and a real face may go on reacting.", "rev-vdW-DF2": 373.0, "r²SCAN+rVV10": 398.0, "optB88-vdW": 373.0, "RPBE": 523.0}, {"member": "IrCl3", "note": "With shared crowding, 523 K. The cycles already deposit from 373 K in r²SCAN+rVV10 (solid B), 373 K in optB88-vdW (solid IrB) and 473 K in RPBE (solid IrB), and only the favouring of that solid keeps this from counting. How much of it would form wasn't calculated. The model keeps such atoms on top, for another dose to remove, so a real film may be less pure, or that solid. In rev-vdW-DF2, if it is as volatile as IrI3, IrCl3's dose is over 10,000 times its vapour pressure at 50 to 600 °C, so it would probably just condense there. The model doesn't let it, so any growth there may be false. Near or below the simulated amounts of B*, DFT's layers rebuild the face or react, so their saturation is unsure, and a real face may go on reacting.", "rev-vdW-DF2": 373.0, "r²SCAN+rVV10": 398.0, "optB88-vdW": 398.0, "RPBE": 498.0}, {"member": "IrF6", "note": "With shared crowding, 648 K. The cycles already deposit from 423 K in optB88-vdW (solid IrB), and only the favouring of that solid keeps this from counting. How much of it would form wasn't calculated. At 350 °C rev-vdW-DF2 favours solid B after B2H6, by 2.83 eV an atom. The model keeps such atoms on top, for another dose to remove, so a real film may be less pure, or that solid. IrF5 leaves as fast as its vapour pressure in the model allows at 150 °C in optB88-vdW. That rate is an upper bound, and the pressure can be several powers of ten off, so any etching, onset or end of growth there is unsure. Up to 400 °C the film is etched as IrF4 in only some functionals (375 to 400 °C in RPBE), so that may be their error. Near or below the simulated amounts of B*, DFT's layers rebuild the face or react, so their saturation is unsure, and a real face may go on reacting.", "rev-vdW-DF2": 573.0, "r²SCAN+rVV10": 648.0, "optB88-vdW": 573.0, "RPBE": 598.0}], "agreement": {"margin": 25.0, "all methods but RPBE": {"on_each_member's_sign": {"agree": 3, "disagree": 0}, "on_each_pair's_order": {"agree": 2, "disagree": 0, "too_close_to_tell": 1}}, "all methods": {"on_each_member's_sign": {"agree": 3, "disagree": 0}, "on_each_pair's_order": {"agree": 2, "disagree": 0, "too_close_to_tell": 1}}, "r²SCAN+rVV10 against rev-vdW-DF2": {"on_each_member's_sign": {"agree": 3, "disagree": 0}, "on_each_pair's_order": {"agree": 2, "disagree": 0, "too_close_to_tell": 1}, "mean_difference": 41.7, "mean_absolute_difference_as_percent_of_the_mean_size": 9.5, "mean_absolute_difference_in_changes_between_members_as_percent_of_their_mean_size": 25.0}, "optB88-vdW against rev-vdW-DF2": {"on_each_member's_sign": {"agree": 3, "disagree": 0}, "on_each_pair's_order": {"agree": 2, "disagree": 0, "too_close_to_tell": 1}, "mean_difference": 8.33, "mean_absolute_difference_as_percent_of_the_mean_size": 1.9, "mean_absolute_difference_in_changes_between_members_as_percent_of_their_mean_size": 12.5}, "RPBE against rev-vdW-DF2": {"on_each_member's_sign": {"agree": 3, "disagree": 0}, "on_each_pair's_order": {"agree": 2, "disagree": 0, "too_close_to_tell": 1}, "mean_difference": 100.0, "mean_absolute_difference_as_percent_of_the_mean_size": 22.7, "mean_absolute_difference_in_changes_between_members_as_percent_of_their_mean_size": 62.5}}}, {"quantity": "the lowest temperature at which the precursor by itself goes on depositing its metal, or a carbide, nitride, oxide or phosphide of it, in K", "methods_and_checks": ["Our own mean-field simulations of thermal ALD on one face of the film, every 25 °C from 50 to 650 °C, with rate constants from plane-wave DFT: rev-vdW-DF2's structures and vibrations, and each functional's single points. Doses are 10 Pa of the precursor for 2 s and 100 Pa of each co-reactant for 10 s. optB88-vdW is close kin to rev-vdW-DF2, and RPBE has no dispersion, which can give a molecule a false barrier to landing. The model has only the film's own surface and buries free carbon only where a quantity says so, so it can miss the decomposition that ends a real window. It assumes that by-products never return, so that an uphill cycle can run, that a dose of Si or B limits itself, and that just one layer of a compound film can react in a cycle, and mixes freely. It also assumes that H and a co-reactant's own species don't crowd the precursor's, though in DFT's layers they do. Many windows rest on that, so a note gives rev-vdW-DF2's value with shared crowding where it differs. Each cycle has its own list of steps, whose choice can change a carbon-bearing precursor's growth hundreds of times, and decide whether there is any. A full layer can jam, since a step's products need their whole size in it, which can give a false lack of growth. Growth can be very sensitive to those sizes: making one residue 7% smaller cut one cycle's a hundredfold, and giving fragments that differ only in H their own sizes, in place of one, moved some onsets by over 200 K, in several functionals alike. Growth counts as the film's where it's near its composition, the precursor doesn't go on depositing with its residues, and no one foreign solid stays favoured, with over one atom a nm² of its foreign elements on the face, through all the doses (in unlimited growth, the precursor's) of the last cycle, or of most of the last ones where they swing. One usually is after some dose, so a real film may be impure. Growth doesn't count as self-limited where a longer dose of the precursor, or of a co-reactant with Al or Zn, was found to raise the deposit steeply, to several layers. All four functionals put every checked deposition from a halide, a carbonyl or RuO4 too far uphill, by about half of its enthalpy's mean size, so a lack of growth, or etching, may be false even where they agree. This model missed our pass mark against published processes (70% of each outcome right, and temperatures within 50 K, better than guessing their median and 75% in order). So did an earlier version, whose cases guided its changes. It ran at its own doses, on flat faces, and is fitted to no case, but wasn't built blind to any. Growth counted, self-limited or not, at any temperature that the paper tried, unless one foreign solid stayed favoured. The figures are rev-vdW-DF2's. Its new cases are too few for a pass. Of 6 processes that grew the metal, it grew it in 3, but all of those are just old cases with one more dose. In 6 that grew an oxide or a nitride, it grew no metal, but nothing else either. For 7 precursors, its temperatures of decomposition were a mean 219 K from the published ones (42% of the absolute temperature; +162 K with its sign), or 120 K (23%; +40 K) if their carbon can become graphite, against 85 K for guessing their median. Many of the published ones are only upper bounds, and one is disputed. On the old cases, which are no test of the changes, it grew the metal in 19 of the 24 that did (RPBE in 4, and rev-vdW-DF2 in 2 if every adsorbate crowds every other), and wrongly in 3 of the 11 that didn't. It was off by 78 K (16%; +58 K) in 18 lowest reported temperatures of growth, against 47 K for guessing, and by 267 K (50%; +255 K) in 8 of decomposition, or 126 K (24%; +37 K) with graphite, against 86 K. Temperatures outside 50 to 650 °C count as those ends, and without graphite 9 of the 15 precursors didn't decompose below 650 °C. Most of the processes that grew the metal burn the ligands of Ru, Rh or Ir, and none confirms the model's growth from a chloride, or of a silicide or an aluminide. The model also missed our pass mark on published processes for Co, Cu, Ni, Pt, W and four nitrides, with no silicide or aluminide among them. They were listed beforehand, but the model was then changed after runs on closely related cycles, and a few weren't calculated. In rev-vdW-DF2 it grew the metal in 13 of 15 that did (7 if every adsorbate crowds every other, and 4 in RPBE), though two of those were only a Cu precursor's own decomposition. The count stayed at 13 until more of nitrogen's steps were added, which made it 14, but that came after these results had been seen, so the gain is no test. It grew the metal in just 2 of 12 more that had been set aside as poorer tests. It grew a conducting nitride in 2 of 10 that did, and only from 450 °C. Of 28 that gave an oxide, another nitride or nothing, it wrongly grew the conductor in 11 (4 with that crowding), and nothing in 14. With O₂ or O₃ as the only co-reactant, all 12 processes of Co, Cu, Ni and W really gave oxides, but it gave the metal in 7. It was off by a mean 122 K (23% of the absolute temperature; +89 K with its sign) in 11 lowest reported temperatures of growth, most of all on the nitrides, against 79 K for guessing their median. In 11 temperatures of decomposition, many only bounds and none on Cu or Ni, it was off by 264 K (51%; +264 K), or 135 K (26%; +84 K) with graphite, against 66 K. Those figures count as 650 °C the 2 that didn't grow below that, and the 7 that didn't decompose (1 with graphite)."], "members": [{"member": "Ir(C2H4)2(acac)", "note": "No temperature can be given in RPBE. The precursor's carbon has no sink in the model's main runs, so any that stays shuts the face, and limits the growth by assumption. A lack of deposition by the precursor alone, or a window's upper end, is therefore no sign that it's stable. In the other limit, if its carbon can also become graphite with no barrier, which may be too easy, the precursor alone first goes on depositing at 150 °C in rev-vdW-DF2. Only bare C atoms and chains become graphite, so any other fragments can jam the face, and delay that by over 100 K.", "rev-vdW-DF2": 623.0, "r²SCAN+rVV10": 648.0, "optB88-vdW": 598.0}, {"member": "Ir(Me-amd)(CO)2", "note": "With shared crowding, 398 K. The precursor's carbon has no sink in the model's main runs, so any that stays shuts the face, and limits the growth by assumption. A lack of deposition by the precursor alone, or a window's upper end, is therefore no sign that it's stable. Only bare C atoms and chains become graphite, so any other fragments can jam the face, and delay that by over 100 K.", "rev-vdW-DF2": 523.0, "r²SCAN+rVV10": 548.0, "optB88-vdW": 448.0, "RPBE": 473.0}, {"member": "Ir(acac)(CO)2", "note": "No temperature can be given in RPBE. The precursor's carbon has no sink in the model's main runs, so any that stays shuts the face, and limits the growth by assumption. A lack of deposition by the precursor alone, or a window's upper end, is therefore no sign that it's stable. Only bare C atoms and chains become graphite, so any other fragments can jam the face, and delay that by over 100 K.", "rev-vdW-DF2": 573.0, "r²SCAN+rVV10": 598.0, "optB88-vdW": 573.0}, {"member": "Ir(acac)3", "note": "No temperature can be given in rev-vdW-DF2, r²SCAN+rVV10, optB88-vdW and RPBE. The precursor's carbon has no sink in the model's main runs, so any that stays shuts the face, and limits the growth by assumption. A lack of deposition by the precursor alone, or a window's upper end, is therefore no sign that it's stable. Only bare C atoms and chains become graphite, so any other fragments can jam the face, and delay that by over 100 K."}, {"member": "Ir(hfac)(CO)2", "note": "No temperature can be given in rev-vdW-DF2, r²SCAN+rVV10, optB88-vdW and RPBE. The precursor's carbon has no sink in the model's main runs, so any that stays shuts the face, and limits the growth by assumption. A lack of deposition by the precursor alone, or a window's upper end, is therefore no sign that it's stable. In the other limit, if its carbon can also become graphite with no barrier, which may be too easy, the precursor alone still stops up to 650 °C in rev-vdW-DF2. Other residues, or fragments that don't reach bare C, can still shut the face, so that is no sign of stability either."}, {"member": "IrCl(CO)3", "note": "The precursor's carbon has no sink in the model's main runs, so any that stays shuts the face, and limits the growth by assumption. A lack of deposition by the precursor alone, or a window's upper end, is therefore no sign that it's stable. In the other limit, if its carbon can also become graphite with no barrier, which may be too easy, the precursor alone first goes on depositing at 200 °C in rev-vdW-DF2. Only bare C atoms and chains become graphite, so any other fragments can jam the face, and delay that by over 100 K. IrCl3 (which is assumed to be as volatile as IrI3) leaves as fast as its vapour pressure in the model allows at 525 to 600 °C in rev-vdW-DF2; 575 to 650 °C in r²SCAN+rVV10; 550 to 650 °C in optB88-vdW. That rate is an upper bound, and the pressure can be several powers of ten off, so any etching, onset or end of growth there is unsure.", "rev-vdW-DF2": 473.0, "r²SCAN+rVV10": 523.0, "optB88-vdW": 498.0, "RPBE": 498.0}, {"member": "IrCl3", "note": "In rev-vdW-DF2, if it is as volatile as IrI3, IrCl3's dose is over 10,000 times its vapour pressure at 50 to 600 °C, so it would probably just condense there. The model doesn't let it, so any growth there may be false.", "rev-vdW-DF2": 498.0, "r²SCAN+rVV10": 548.0, "optB88-vdW": 498.0, "RPBE": 498.0}, {"member": "IrF6", "note": "None up to 923 K in rev-vdW-DF2, r²SCAN+rVV10, optB88-vdW and RPBE."}], "agreement": {"margin": 25.0, "all methods but RPBE": {"on_each_member's_sign": {"agree": 5, "disagree": 0}, "on_each_pair's_order": {"agree": 6, "disagree": 1, "too_close_to_tell": 3}}, "all methods": {"on_each_member's_sign": {"agree": 5, "disagree": 0}, "on_each_pair's_order": {"agree": 6, "disagree": 1, "too_close_to_tell": 3}}, "r²SCAN+rVV10 against rev-vdW-DF2": {"on_each_member's_sign": {"agree": 5, "disagree": 0}, "on_each_pair's_order": {"agree": 7, "disagree": 0, "too_close_to_tell": 3}, "mean_difference": 35.0, "mean_absolute_difference_as_percent_of_the_mean_size": 6.5, "mean_absolute_difference_in_changes_between_members_as_percent_of_their_mean_size": 20.0}, "optB88-vdW against rev-vdW-DF2": {"on_each_member's_sign": {"agree": 5, "disagree": 0}, "on_each_pair's_order": {"agree": 6, "disagree": 1, "too_close_to_tell": 3}, "mean_difference": -15.0, "mean_absolute_difference_as_percent_of_the_mean_size": 4.6, "mean_absolute_difference_in_changes_between_members_as_percent_of_their_mean_size": 60.0}, "RPBE against rev-vdW-DF2": {"on_each_member's_sign": {"agree": 3, "disagree": 0}, "on_each_pair's_order": {"agree": 0, "disagree": 0, "too_close_to_tell": 3}, "mean_difference": -8.33, "mean_absolute_difference_as_percent_of_the_mean_size": 5.0, "mean_absolute_difference_in_changes_between_members_as_percent_of_their_mean_size": 150.0}}}, {"quantity": "the lowest temperature at which one dose of the precursor by itself leaves a C atom a nm² in broken ligands, in K", "methods_and_checks": ["Our own mean-field simulations of thermal ALD on one face of the film, every 25 °C from 50 to 650 °C, with rate constants from plane-wave DFT: rev-vdW-DF2's structures and vibrations, and each functional's single points. Doses are 10 Pa of the precursor for 2 s and 100 Pa of each co-reactant for 10 s. optB88-vdW is close kin to rev-vdW-DF2, and RPBE has no dispersion, which can give a molecule a false barrier to landing. The model has only the film's own surface and buries free carbon only where a quantity says so, so it can miss the decomposition that ends a real window. It assumes that by-products never return, so that an uphill cycle can run, that a dose of Si or B limits itself, and that just one layer of a compound film can react in a cycle, and mixes freely. It also assumes that H and a co-reactant's own species don't crowd the precursor's, though in DFT's layers they do. Many windows rest on that, so a note gives rev-vdW-DF2's value with shared crowding where it differs. Each cycle has its own list of steps, whose choice can change a carbon-bearing precursor's growth hundreds of times, and decide whether there is any. A full layer can jam, since a step's products need their whole size in it, which can give a false lack of growth. Growth can be very sensitive to those sizes: making one residue 7% smaller cut one cycle's a hundredfold, and giving fragments that differ only in H their own sizes, in place of one, moved some onsets by over 200 K, in several functionals alike. Growth counts as the film's where it's near its composition, the precursor doesn't go on depositing with its residues, and no one foreign solid stays favoured, with over one atom a nm² of its foreign elements on the face, through all the doses (in unlimited growth, the precursor's) of the last cycle, or of most of the last ones where they swing. One usually is after some dose, so a real film may be impure. Growth doesn't count as self-limited where a longer dose of the precursor, or of a co-reactant with Al or Zn, was found to raise the deposit steeply, to several layers. All four functionals put every checked deposition from a halide, a carbonyl or RuO4 too far uphill, by about half of its enthalpy's mean size, so a lack of growth, or etching, may be false even where they agree. This model missed our pass mark against published processes (70% of each outcome right, and temperatures within 50 K, better than guessing their median and 75% in order). So did an earlier version, whose cases guided its changes. It ran at its own doses, on flat faces, and is fitted to no case, but wasn't built blind to any. Growth counted, self-limited or not, at any temperature that the paper tried, unless one foreign solid stayed favoured. The figures are rev-vdW-DF2's. Its new cases are too few for a pass. Of 6 processes that grew the metal, it grew it in 3, but all of those are just old cases with one more dose. In 6 that grew an oxide or a nitride, it grew no metal, but nothing else either. For 7 precursors, its temperatures of decomposition were a mean 219 K from the published ones (42% of the absolute temperature; +162 K with its sign), or 120 K (23%; +40 K) if their carbon can become graphite, against 85 K for guessing their median. Many of the published ones are only upper bounds, and one is disputed. On the old cases, which are no test of the changes, it grew the metal in 19 of the 24 that did (RPBE in 4, and rev-vdW-DF2 in 2 if every adsorbate crowds every other), and wrongly in 3 of the 11 that didn't. It was off by 78 K (16%; +58 K) in 18 lowest reported temperatures of growth, against 47 K for guessing, and by 267 K (50%; +255 K) in 8 of decomposition, or 126 K (24%; +37 K) with graphite, against 86 K. Temperatures outside 50 to 650 °C count as those ends, and without graphite 9 of the 15 precursors didn't decompose below 650 °C. Most of the processes that grew the metal burn the ligands of Ru, Rh or Ir, and none confirms the model's growth from a chloride, or of a silicide or an aluminide. The model also missed our pass mark on published processes for Co, Cu, Ni, Pt, W and four nitrides, with no silicide or aluminide among them. They were listed beforehand, but the model was then changed after runs on closely related cycles, and a few weren't calculated. In rev-vdW-DF2 it grew the metal in 13 of 15 that did (7 if every adsorbate crowds every other, and 4 in RPBE), though two of those were only a Cu precursor's own decomposition. The count stayed at 13 until more of nitrogen's steps were added, which made it 14, but that came after these results had been seen, so the gain is no test. It grew the metal in just 2 of 12 more that had been set aside as poorer tests. It grew a conducting nitride in 2 of 10 that did, and only from 450 °C. Of 28 that gave an oxide, another nitride or nothing, it wrongly grew the conductor in 11 (4 with that crowding), and nothing in 14. With O₂ or O₃ as the only co-reactant, all 12 processes of Co, Cu, Ni and W really gave oxides, but it gave the metal in 7. It was off by a mean 122 K (23% of the absolute temperature; +89 K with its sign) in 11 lowest reported temperatures of growth, most of all on the nitrides, against 79 K for guessing their median. In 11 temperatures of decomposition, many only bounds and none on Cu or Ni, it was off by 264 K (51%; +264 K), or 135 K (26%; +84 K) with graphite, against 66 K. Those figures count as 650 °C the 2 that didn't grow below that, and the 7 that didn't decompose (1 with graphite)."], "members": [{"member": "Ir(C2H4)2(acac)", "note": "None up to 923 K in RPBE. Perhaps lower in rev-vdW-DF2, r²SCAN+rVV10 and optB88-vdW. The precursor's carbon has no sink in the model's main runs, so any that stays shuts the face, and limits the growth by assumption. A lack of deposition by the precursor alone, or a window's upper end, is therefore no sign that it's stable. In the other limit, if its carbon can also become graphite with no barrier, which may be too easy, the precursor alone first goes on depositing at 150 °C in rev-vdW-DF2. Only bare C atoms and chains become graphite, so any other fragments can jam the face, and delay that by over 100 K.", "rev-vdW-DF2": 323.0, "r²SCAN+rVV10": 323.0, "optB88-vdW": 323.0}, {"member": "Ir(Me-amd)(CO)2", "note": "Perhaps lower in rev-vdW-DF2, r²SCAN+rVV10 and optB88-vdW. The precursor's carbon has no sink in the model's main runs, so any that stays shuts the face, and limits the growth by assumption. A lack of deposition by the precursor alone, or a window's upper end, is therefore no sign that it's stable. Only bare C atoms and chains become graphite, so any other fragments can jam the face, and delay that by over 100 K.", "rev-vdW-DF2": 323.0, "r²SCAN+rVV10": 323.0, "optB88-vdW": 323.0, "RPBE": 448.0}, {"member": "Ir(acac)(CO)2", "note": "None up to 923 K in RPBE. Perhaps lower in rev-vdW-DF2, r²SCAN+rVV10 and optB88-vdW. The precursor's carbon has no sink in the model's main runs, so any that stays shuts the face, and limits the growth by assumption. A lack of deposition by the precursor alone, or a window's upper end, is therefore no sign that it's stable. Only bare C atoms and chains become graphite, so any other fragments can jam the face, and delay that by over 100 K.", "rev-vdW-DF2": 323.0, "r²SCAN+rVV10": 323.0, "optB88-vdW": 323.0}, {"member": "Ir(acac)3", "note": "None up to 923 K in RPBE. Perhaps lower in rev-vdW-DF2, r²SCAN+rVV10 and optB88-vdW. The precursor's carbon has no sink in the model's main runs, so any that stays shuts the face, and limits the growth by assumption. A lack of deposition by the precursor alone, or a window's upper end, is therefore no sign that it's stable. Only bare C atoms and chains become graphite, so any other fragments can jam the face, and delay that by over 100 K.", "rev-vdW-DF2": 323.0, "r²SCAN+rVV10": 323.0, "optB88-vdW": 323.0}, {"member": "Ir(hfac)(CO)2", "note": "None up to 923 K in RPBE. Perhaps lower in rev-vdW-DF2, r²SCAN+rVV10 and optB88-vdW. The precursor's carbon has no sink in the model's main runs, so any that stays shuts the face, and limits the growth by assumption. A lack of deposition by the precursor alone, or a window's upper end, is therefore no sign that it's stable. In the other limit, if its carbon can also become graphite with no barrier, which may be too easy, the precursor alone still stops up to 650 °C in rev-vdW-DF2. Other residues, or fragments that don't reach bare C, can still shut the face, so that is no sign of stability either.", "rev-vdW-DF2": 323.0, "r²SCAN+rVV10": 323.0, "optB88-vdW": 323.0}, {"member": "IrCl(CO)3", "note": "None up to 923 K in rev-vdW-DF2, r²SCAN+rVV10, optB88-vdW and RPBE. The precursor's carbon has no sink in the model's main runs, so any that stays shuts the face, and limits the growth by assumption. A lack of deposition by the precursor alone, or a window's upper end, is therefore no sign that it's stable. In the other limit, if its carbon can also become graphite with no barrier, which may be too easy, the precursor alone first goes on depositing at 200 °C in rev-vdW-DF2. Only bare C atoms and chains become graphite, so any other fragments can jam the face, and delay that by over 100 K. IrCl3 (which is assumed to be as volatile as IrI3) leaves as fast as its vapour pressure in the model allows at 525 to 600 °C in rev-vdW-DF2; 575 to 650 °C in r²SCAN+rVV10; 550 to 650 °C in optB88-vdW. That rate is an upper bound, and the pressure can be several powers of ten off, so any etching, onset or end of growth there is unsure."}], "agreement": {"margin": 25.0, "all methods but RPBE": {"on_each_member's_sign": {"agree": 5, "disagree": 0}, "on_each_pair's_order": {"agree": 0, "disagree": 0, "too_close_to_tell": 10}}, "all methods": {"on_each_member's_sign": {"agree": 5, "disagree": 0}, "on_each_pair's_order": {"agree": 0, "disagree": 0, "too_close_to_tell": 10}}, "r²SCAN+rVV10 against rev-vdW-DF2": {"on_each_member's_sign": {"agree": 5, "disagree": 0}, "on_each_pair's_order": {"agree": 0, "disagree": 0, "too_close_to_tell": 10}, "mean_difference": 0.0, "mean_absolute_difference_as_percent_of_the_mean_size": 0.0, "mean_absolute_difference_in_changes_between_members_as_percent_of_their_mean_size": null}, "optB88-vdW against rev-vdW-DF2": {"on_each_member's_sign": {"agree": 5, "disagree": 0}, "on_each_pair's_order": {"agree": 0, "disagree": 0, "too_close_to_tell": 10}, "mean_difference": 0.0, "mean_absolute_difference_as_percent_of_the_mean_size": 0.0, "mean_absolute_difference_in_changes_between_members_as_percent_of_their_mean_size": null}}}, {"quantity": "the lowest temperature at which the precursor by itself goes on depositing if its carbon can also become graphite with no barrier, in K", "methods_and_checks": ["Our own mean-field simulations of thermal ALD on one face of the film, every 25 °C from 50 to 650 °C, with rate constants from plane-wave DFT: rev-vdW-DF2's structures and vibrations, and each functional's single points. Doses are 10 Pa of the precursor for 2 s and 100 Pa of each co-reactant for 10 s. optB88-vdW is close kin to rev-vdW-DF2, and RPBE has no dispersion, which can give a molecule a false barrier to landing. The model has only the film's own surface and buries free carbon only where a quantity says so, so it can miss the decomposition that ends a real window. It assumes that by-products never return, so that an uphill cycle can run, that a dose of Si or B limits itself, and that just one layer of a compound film can react in a cycle, and mixes freely. It also assumes that H and a co-reactant's own species don't crowd the precursor's, though in DFT's layers they do. Many windows rest on that, so a note gives rev-vdW-DF2's value with shared crowding where it differs. Each cycle has its own list of steps, whose choice can change a carbon-bearing precursor's growth hundreds of times, and decide whether there is any. A full layer can jam, since a step's products need their whole size in it, which can give a false lack of growth. Growth can be very sensitive to those sizes: making one residue 7% smaller cut one cycle's a hundredfold, and giving fragments that differ only in H their own sizes, in place of one, moved some onsets by over 200 K, in several functionals alike. Growth counts as the film's where it's near its composition, the precursor doesn't go on depositing with its residues, and no one foreign solid stays favoured, with over one atom a nm² of its foreign elements on the face, through all the doses (in unlimited growth, the precursor's) of the last cycle, or of most of the last ones where they swing. One usually is after some dose, so a real film may be impure. Growth doesn't count as self-limited where a longer dose of the precursor, or of a co-reactant with Al or Zn, was found to raise the deposit steeply, to several layers. All four functionals put every checked deposition from a halide, a carbonyl or RuO4 too far uphill, by about half of its enthalpy's mean size, so a lack of growth, or etching, may be false even where they agree. This model missed our pass mark against published processes (70% of each outcome right, and temperatures within 50 K, better than guessing their median and 75% in order). So did an earlier version, whose cases guided its changes. It ran at its own doses, on flat faces, and is fitted to no case, but wasn't built blind to any. Growth counted, self-limited or not, at any temperature that the paper tried, unless one foreign solid stayed favoured. The figures are rev-vdW-DF2's. Its new cases are too few for a pass. Of 6 processes that grew the metal, it grew it in 3, but all of those are just old cases with one more dose. In 6 that grew an oxide or a nitride, it grew no metal, but nothing else either. For 7 precursors, its temperatures of decomposition were a mean 219 K from the published ones (42% of the absolute temperature; +162 K with its sign), or 120 K (23%; +40 K) if their carbon can become graphite, against 85 K for guessing their median. Many of the published ones are only upper bounds, and one is disputed. On the old cases, which are no test of the changes, it grew the metal in 19 of the 24 that did (RPBE in 4, and rev-vdW-DF2 in 2 if every adsorbate crowds every other), and wrongly in 3 of the 11 that didn't. It was off by 78 K (16%; +58 K) in 18 lowest reported temperatures of growth, against 47 K for guessing, and by 267 K (50%; +255 K) in 8 of decomposition, or 126 K (24%; +37 K) with graphite, against 86 K. Temperatures outside 50 to 650 °C count as those ends, and without graphite 9 of the 15 precursors didn't decompose below 650 °C. Most of the processes that grew the metal burn the ligands of Ru, Rh or Ir, and none confirms the model's growth from a chloride, or of a silicide or an aluminide. The model also missed our pass mark on published processes for Co, Cu, Ni, Pt, W and four nitrides, with no silicide or aluminide among them. They were listed beforehand, but the model was then changed after runs on closely related cycles, and a few weren't calculated. In rev-vdW-DF2 it grew the metal in 13 of 15 that did (7 if every adsorbate crowds every other, and 4 in RPBE), though two of those were only a Cu precursor's own decomposition. The count stayed at 13 until more of nitrogen's steps were added, which made it 14, but that came after these results had been seen, so the gain is no test. It grew the metal in just 2 of 12 more that had been set aside as poorer tests. It grew a conducting nitride in 2 of 10 that did, and only from 450 °C. Of 28 that gave an oxide, another nitride or nothing, it wrongly grew the conductor in 11 (4 with that crowding), and nothing in 14. With O₂ or O₃ as the only co-reactant, all 12 processes of Co, Cu, Ni and W really gave oxides, but it gave the metal in 7. It was off by a mean 122 K (23% of the absolute temperature; +89 K with its sign) in 11 lowest reported temperatures of growth, most of all on the nitrides, against 79 K for guessing their median. In 11 temperatures of decomposition, many only bounds and none on Cu or Ni, it was off by 264 K (51%; +264 K), or 135 K (26%; +84 K) with graphite, against 66 K. Those figures count as 650 °C the 2 that didn't grow below that, and the 7 that didn't decompose (1 with graphite)."], "members": [{"member": "Ir(C2H4)2(acac)", "note": "No temperature can be given in RPBE. With shared crowding, 448 K. The precursor's carbon has no sink in the model's main runs, so any that stays shuts the face, and limits the growth by assumption. A lack of deposition by the precursor alone, or a window's upper end, is therefore no sign that it's stable. In the other limit, if its carbon can also become graphite with no barrier, which may be too easy, the precursor alone first goes on depositing at 150 °C in rev-vdW-DF2. Only bare C atoms and chains become graphite, so any other fragments can jam the face, and delay that by over 100 K.", "rev-vdW-DF2": 423.0, "r²SCAN+rVV10": 473.0, "optB88-vdW": 423.0}, {"member": "Ir(Me-amd)(CO)2", "note": "With shared crowding, 398 K. The precursor's carbon has no sink in the model's main runs, so any that stays shuts the face, and limits the growth by assumption. A lack of deposition by the precursor alone, or a window's upper end, is therefore no sign that it's stable. Only bare C atoms and chains become graphite, so any other fragments can jam the face, and delay that by over 100 K.", "rev-vdW-DF2": 448.0, "r²SCAN+rVV10": 498.0, "optB88-vdW": 448.0, "RPBE": 473.0}, {"member": "Ir(acac)(CO)2", "note": "The precursor's carbon has no sink in the model's main runs, so any that stays shuts the face, and limits the growth by assumption. A lack of deposition by the precursor alone, or a window's upper end, is therefore no sign that it's stable. Only bare C atoms and chains become graphite, so any other fragments can jam the face, and delay that by over 100 K.", "rev-vdW-DF2": 448.0, "r²SCAN+rVV10": 473.0, "optB88-vdW": 448.0, "RPBE": 523.0}, {"member": "Ir(acac)3", "note": "No temperature can be given in RPBE. The precursor's carbon has no sink in the model's main runs, so any that stays shuts the face, and limits the growth by assumption. A lack of deposition by the precursor alone, or a window's upper end, is therefore no sign that it's stable. Only bare C atoms and chains become graphite, so any other fragments can jam the face, and delay that by over 100 K.", "rev-vdW-DF2": 498.0, "r²SCAN+rVV10": 548.0, "optB88-vdW": 498.0}, {"member": "Ir(hfac)(CO)2", "note": "No temperature can be given in rev-vdW-DF2, r²SCAN+rVV10, optB88-vdW and RPBE. The precursor's carbon has no sink in the model's main runs, so any that stays shuts the face, and limits the growth by assumption. A lack of deposition by the precursor alone, or a window's upper end, is therefore no sign that it's stable. In the other limit, if its carbon can also become graphite with no barrier, which may be too easy, the precursor alone still stops up to 650 °C in rev-vdW-DF2. Other residues, or fragments that don't reach bare C, can still shut the face, so that is no sign of stability either."}, {"member": "IrCl(CO)3", "note": "The precursor's carbon has no sink in the model's main runs, so any that stays shuts the face, and limits the growth by assumption. A lack of deposition by the precursor alone, or a window's upper end, is therefore no sign that it's stable. In the other limit, if its carbon can also become graphite with no barrier, which may be too easy, the precursor alone first goes on depositing at 200 °C in rev-vdW-DF2. Only bare C atoms and chains become graphite, so any other fragments can jam the face, and delay that by over 100 K. IrCl3 (which is assumed to be as volatile as IrI3) leaves as fast as its vapour pressure in the model allows at 525 to 600 °C in rev-vdW-DF2; 575 to 650 °C in r²SCAN+rVV10; 550 to 650 °C in optB88-vdW. That rate is an upper bound, and the pressure can be several powers of ten off, so any etching, onset or end of growth there is unsure.", "rev-vdW-DF2": 473.0, "r²SCAN+rVV10": 523.0, "optB88-vdW": 498.0, "RPBE": 498.0}], "agreement": {"margin": 25.0, "all methods but RPBE": {"on_each_member's_sign": {"agree": 5, "disagree": 0}, "on_each_pair's_order": {"agree": 4, "disagree": 0, "too_close_to_tell": 6}}, "all methods": {"on_each_member's_sign": {"agree": 5, "disagree": 0}, "on_each_pair's_order": {"agree": 4, "disagree": 0, "too_close_to_tell": 6}}, "r²SCAN+rVV10 against rev-vdW-DF2": {"on_each_member's_sign": {"agree": 5, "disagree": 0}, "on_each_pair's_order": {"agree": 4, "disagree": 0, "too_close_to_tell": 6}, "mean_difference": 45.0, "mean_absolute_difference_as_percent_of_the_mean_size": 9.8, "mean_absolute_difference_in_changes_between_members_as_percent_of_their_mean_size": 28.6}, "optB88-vdW against rev-vdW-DF2": {"on_each_member's_sign": {"agree": 5, "disagree": 0}, "on_each_pair's_order": {"agree": 4, "disagree": 0, "too_close_to_tell": 6}, "mean_difference": 5.0, "mean_absolute_difference_as_percent_of_the_mean_size": 1.1, "mean_absolute_difference_in_changes_between_members_as_percent_of_their_mean_size": 28.6}, "RPBE against rev-vdW-DF2": {"on_each_member's_sign": {"agree": 3, "disagree": 0}, "on_each_pair's_order": {"agree": 0, "disagree": 0, "too_close_to_tell": 3}, "mean_difference": 41.7, "mean_absolute_difference_as_percent_of_the_mean_size": 9.1, "mean_absolute_difference_in_changes_between_members_as_percent_of_their_mean_size": null}}}, {"quantity": "the width of the film's window of self-limited growth up to 400 °C, in K (25 for each temperature in it)", "methods_and_checks": ["Our own mean-field simulations of thermal ALD on one face of the film, every 25 °C from 50 to 650 °C, with rate constants from plane-wave DFT: rev-vdW-DF2's structures and vibrations, and each functional's single points. Doses are 10 Pa of the precursor for 2 s and 100 Pa of each co-reactant for 10 s. optB88-vdW is close kin to rev-vdW-DF2, and RPBE has no dispersion, which can give a molecule a false barrier to landing. The model has only the film's own surface and buries free carbon only where a quantity says so, so it can miss the decomposition that ends a real window. It assumes that by-products never return, so that an uphill cycle can run, that a dose of Si or B limits itself, and that just one layer of a compound film can react in a cycle, and mixes freely. It also assumes that H and a co-reactant's own species don't crowd the precursor's, though in DFT's layers they do. Many windows rest on that, so a note gives rev-vdW-DF2's value with shared crowding where it differs. Each cycle has its own list of steps, whose choice can change a carbon-bearing precursor's growth hundreds of times, and decide whether there is any. A full layer can jam, since a step's products need their whole size in it, which can give a false lack of growth. Growth can be very sensitive to those sizes: making one residue 7% smaller cut one cycle's a hundredfold, and giving fragments that differ only in H their own sizes, in place of one, moved some onsets by over 200 K, in several functionals alike. Growth counts as the film's where it's near its composition, the precursor doesn't go on depositing with its residues, and no one foreign solid stays favoured, with over one atom a nm² of its foreign elements on the face, through all the doses (in unlimited growth, the precursor's) of the last cycle, or of most of the last ones where they swing. One usually is after some dose, so a real film may be impure. Growth doesn't count as self-limited where a longer dose of the precursor, or of a co-reactant with Al or Zn, was found to raise the deposit steeply, to several layers. All four functionals put every checked deposition from a halide, a carbonyl or RuO4 too far uphill, by about half of its enthalpy's mean size, so a lack of growth, or etching, may be false even where they agree. This model missed our pass mark against published processes (70% of each outcome right, and temperatures within 50 K, better than guessing their median and 75% in order). So did an earlier version, whose cases guided its changes. It ran at its own doses, on flat faces, and is fitted to no case, but wasn't built blind to any. Growth counted, self-limited or not, at any temperature that the paper tried, unless one foreign solid stayed favoured. The figures are rev-vdW-DF2's. Its new cases are too few for a pass. Of 6 processes that grew the metal, it grew it in 3, but all of those are just old cases with one more dose. In 6 that grew an oxide or a nitride, it grew no metal, but nothing else either. For 7 precursors, its temperatures of decomposition were a mean 219 K from the published ones (42% of the absolute temperature; +162 K with its sign), or 120 K (23%; +40 K) if their carbon can become graphite, against 85 K for guessing their median. Many of the published ones are only upper bounds, and one is disputed. On the old cases, which are no test of the changes, it grew the metal in 19 of the 24 that did (RPBE in 4, and rev-vdW-DF2 in 2 if every adsorbate crowds every other), and wrongly in 3 of the 11 that didn't. It was off by 78 K (16%; +58 K) in 18 lowest reported temperatures of growth, against 47 K for guessing, and by 267 K (50%; +255 K) in 8 of decomposition, or 126 K (24%; +37 K) with graphite, against 86 K. Temperatures outside 50 to 650 °C count as those ends, and without graphite 9 of the 15 precursors didn't decompose below 650 °C. Most of the processes that grew the metal burn the ligands of Ru, Rh or Ir, and none confirms the model's growth from a chloride, or of a silicide or an aluminide. The model also missed our pass mark on published processes for Co, Cu, Ni, Pt, W and four nitrides, with no silicide or aluminide among them. They were listed beforehand, but the model was then changed after runs on closely related cycles, and a few weren't calculated. In rev-vdW-DF2 it grew the metal in 13 of 15 that did (7 if every adsorbate crowds every other, and 4 in RPBE), though two of those were only a Cu precursor's own decomposition. The count stayed at 13 until more of nitrogen's steps were added, which made it 14, but that came after these results had been seen, so the gain is no test. It grew the metal in just 2 of 12 more that had been set aside as poorer tests. It grew a conducting nitride in 2 of 10 that did, and only from 450 °C. Of 28 that gave an oxide, another nitride or nothing, it wrongly grew the conductor in 11 (4 with that crowding), and nothing in 14. With O₂ or O₃ as the only co-reactant, all 12 processes of Co, Cu, Ni and W really gave oxides, but it gave the metal in 7. It was off by a mean 122 K (23% of the absolute temperature; +89 K with its sign) in 11 lowest reported temperatures of growth, most of all on the nitrides, against 79 K for guessing their median. In 11 temperatures of decomposition, many only bounds and none on Cu or Ni, it was off by 264 K (51%; +264 K), or 135 K (26%; +84 K) with graphite, against 66 K. Those figures count as 650 °C the 2 that didn't grow below that, and the 7 that didn't decompose (1 with graphite)."], "members": [{"member": "Ir(C2H4)2(acac)", "note": "The precursor's carbon has no sink in the model's main runs, so any that stays shuts the face, and limits the growth by assumption. A lack of deposition by the precursor alone, or a window's upper end, is therefore no sign that it's stable. In the other limit, if its carbon can also become graphite with no barrier, which may be too easy, the precursor alone first goes on depositing at 150 °C in rev-vdW-DF2. Only bare C atoms and chains become graphite, so any other fragments can jam the face, and delay that by over 100 K. Near or below the simulated amounts of B*, DFT's layers rebuild the face or react, so their saturation is unsure, and a real face may go on reacting.", "rev-vdW-DF2": 0.0, "r²SCAN+rVV10": 0.0, "optB88-vdW": 0.0, "RPBE": 0.0}, {"member": "Ir(Me-amd)(CO)2", "note": "The precursor's carbon has no sink in the model's main runs, so any that stays shuts the face, and limits the growth by assumption. A lack of deposition by the precursor alone, or a window's upper end, is therefore no sign that it's stable. Only bare C atoms and chains become graphite, so any other fragments can jam the face, and delay that by over 100 K. Growth counts as self-limited at 650 °C in RPBE, though it's unlimited at a lower temperature. Only thresholds tell the two apart, so it may still rise in step with the dose. Near or below the simulated amounts of B*, DFT's layers rebuild the face or react, so their saturation is unsure, and a real face may go on reacting.", "rev-vdW-DF2": 0.0, "r²SCAN+rVV10": 0.0, "optB88-vdW": 0.0, "RPBE": 0.0}, {"member": "Ir(acac)(CO)2", "note": "The precursor's carbon has no sink in the model's main runs, so any that stays shuts the face, and limits the growth by assumption. A lack of deposition by the precursor alone, or a window's upper end, is therefore no sign that it's stable. Only bare C atoms and chains become graphite, so any other fragments can jam the face, and delay that by over 100 K. Near or below the simulated amounts of B*, DFT's layers rebuild the face or react, so their saturation is unsure, and a real face may go on reacting.", "rev-vdW-DF2": 0.0, "r²SCAN+rVV10": 0.0, "optB88-vdW": 0.0, "RPBE": 0.0}, {"member": "Ir(acac)3", "note": "The precursor's carbon has no sink in the model's main runs, so any that stays shuts the face, and limits the growth by assumption. A lack of deposition by the precursor alone, or a window's upper end, is therefore no sign that it's stable. Only bare C atoms and chains become graphite, so any other fragments can jam the face, and delay that by over 100 K. Near or below the simulated amounts of B*, DFT's layers rebuild the face or react, so their saturation is unsure, and a real face may go on reacting.", "rev-vdW-DF2": 0.0, "r²SCAN+rVV10": 0.0, "optB88-vdW": 0.0, "RPBE": 0.0}, {"member": "Ir(hfac)(CO)2", "note": "The precursor's carbon has no sink in the model's main runs, so any that stays shuts the face, and limits the growth by assumption. A lack of deposition by the precursor alone, or a window's upper end, is therefore no sign that it's stable. In the other limit, if its carbon can also become graphite with no barrier, which may be too easy, the precursor alone still stops up to 650 °C in rev-vdW-DF2. Other residues, or fragments that don't reach bare C, can still shut the face, so that is no sign of stability either. Near or below the simulated amounts of B*, DFT's layers rebuild the face or react, so their saturation is unsure, and a real face may go on reacting.", "rev-vdW-DF2": 0.0, "r²SCAN+rVV10": 0.0, "optB88-vdW": 0.0, "RPBE": 0.0}, {"member": "IrCl(CO)3", "note": "With shared crowding, 0 K. At 150 °C rev-vdW-DF2 favours solid B after B2H6, by 0.57 eV an atom. The model keeps such atoms on top, for another dose to remove, so a real film may be less pure, or that solid. The precursor's carbon has no sink in the model's main runs, so any that stays shuts the face, and limits the growth by assumption. A lack of deposition by the precursor alone, or a window's upper end, is therefore no sign that it's stable. In the other limit, if its carbon can also become graphite with no barrier, which may be too easy, the precursor alone first goes on depositing at 200 °C in rev-vdW-DF2. Only bare C atoms and chains become graphite, so any other fragments can jam the face, and delay that by over 100 K. IrCl3 (which is assumed to be as volatile as IrI3) leaves as fast as its vapour pressure in the model allows at 525 to 600 °C in rev-vdW-DF2; 575 to 650 °C in r²SCAN+rVV10; 550 to 650 °C in optB88-vdW. That rate is an upper bound, and the pressure can be several powers of ten off, so any etching, onset or end of growth there is unsure. It may be saturated, since one layer of Si or B can reduce about 70. Near or below the simulated amounts of B*, DFT's layers rebuild the face or react, so their saturation is unsure, and a real face may go on reacting.", "rev-vdW-DF2": 100.0, "r²SCAN+rVV10": 75.0, "optB88-vdW": 100.0, "RPBE": 0.0}, {"member": "IrCl3", "note": "With shared crowding, 25 K. The model keeps such atoms on top, for another dose to remove, so a real film may be less pure, or that solid. In rev-vdW-DF2, if it is as volatile as IrI3, IrCl3's dose is over 10,000 times its vapour pressure at 50 to 600 °C, so it would probably just condense there. The model doesn't let it, so any growth there may be false. Near or below the simulated amounts of B*, DFT's layers rebuild the face or react, so their saturation is unsure, and a real face may go on reacting.", "RPBE": 0.0}, {"member": "IrF6", "note": "With shared crowding, 50 K. At 350 °C rev-vdW-DF2 favours solid B after B2H6, by 2.83 eV an atom. The model keeps such atoms on top, for another dose to remove, so a real film may be less pure, or that solid. IrF5 leaves as fast as its vapour pressure in the model allows at 150 °C in optB88-vdW. That rate is an upper bound, and the pressure can be several powers of ten off, so any etching, onset or end of growth there is unsure. Up to 400 °C the film is etched as IrF4 in only some functionals (375 to 400 °C in RPBE), so that may be their error. Near or below the simulated amounts of B*, DFT's layers rebuild the face or react, so their saturation is unsure, and a real face may go on reacting.", "rev-vdW-DF2": 125.0, "r²SCAN+rVV10": 50.0, "optB88-vdW": 125.0, "RPBE": 25.0}]}]}